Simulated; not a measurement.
{"material": "R-3m CuAlO₂(01-12) on R3m InSe(0001)", "family": "junctions of semiconductors and insulators", "design": {"substrate": "InSe R3m", "film": "CuAlO2", "fit": 1}, "method": "One abrupt interface between two stoichiometric slabs in vacuum, at 0 K, with the film strained to the substrate. Indices are on the axes of each space group's standard setting. Each crystal was relaxed beforehand in r²SCAN+rVV10 in VASP. The learned potential PET-MAD ranked its faces and endings, and with D3 chose the arrangement, and but for magnetic metals and some other magnets set the film's thinning and inner displacements and each slab's far face, which DFT holds as they are. r²SCAN+rVV10 in our DFT code (PAW, 480 eV, dipole correction) relaxed up to 6 Å on each side of the interface, and the same atoms of each slab alone, for up to three pairs of endings. The values are those of the pair with the highest work of separation less the cost of its two cuts, which is the potential's less what the bare slabs gain in DFT. Band edges are those of the unstrained bulk crystals in HSE06, plus any spin–orbit shift from r²SCAN in VASP, lined up by the atoms' potentials in each slab's middle, and followed to the interface along any field there.", "check_against_measurements": {"summary": "The valence offsets were compared with published measurements on 103 pairs, whatever face was measured, and the conduction offsets on 40, many of them derived from measured gaps. They were 0.91 and 0.93 eV off (root mean square). Half of the valence offsets were within 0.38 eV, but 19 missed by over 1 eV, and the worst by 3.9 eV. Sorted afterwards, those with a face that is said to be made neutral by a partly filled plane, or with a warning of a field, did no better than predicting no change, and those with a gap of over 6 eV were about 1.2 eV off. The work and the dipole are unchecked. About a fifth of the library was added after this comparison: most of its magnets, ordered alloys and semimetals, every crystal of over 24 atoms, and those with Pr, Nd or a noble gas.", "properties": {"valence offset": {"bar": "missed, with a mean error in a change of 0.92 eV, against a bar of 0.35 and 1.76 for predicting no change", "least_change_taken_as_resolved": "0.95 eV"}, "conduction offset": {"bar": "missed, with a mean error in a change of 0.70 eV, against a bar of 0.35 and 1.42 for predicting no change", "least_change_taken_as_resolved": "0.95 eV"}}}, "known_limit": "Our DFT code often warns that a k-mesh, which is shifted off Γ, lacks the crystal's symmetry. For 107 bulk crystals with that warning, the HSE06 gaps were within 0.1 eV of VASP's. Its effect on the slabs is untested.", "warnings": ["Nothing tests how far the two crystals would react in time, or whether this interface could be grown. Other faces, endings or oxygen contents can give very different values."], "substrate": {"formula": "InSe", "space_group": "R3m", "lattice_lengths_A": [4.022, 4.022, 25.297], "face": "(0001)", "cells_in_the_ending": 1, "outer_planes_before_relaxing": "Se, In at 1.3 Å", "on_the_relaxed_bare_face": "each element's outermost atom lies at a depth of 0.0 Å for Se and 1.3 Å for In", "hse06_gap_eV": 1.12, "r2scan_rvv10_gap_without_spin_orbit_coupling_eV": 0.8, "spin_orbit_coupling_included": true, "bare_ionisation_energy_eV": 5.68, "bare_electron_affinity_eV": 4.56}, "film": {"formula": "CuAlO2", "space_group": "R-3m", "lattice_lengths_A": [2.834, 2.834, 16.945], "face": "(01-12)", "cells_in_the_ending": 1, "outer_planes_before_relaxing": "O, CuAl at 0.5 Å, O at 1.0 Å, O at 2.4 Å", "on_the_relaxed_bare_face": "each element's outermost atom lies at a depth of 0.0 Å for O, 0.5 Å for Cu and 0.6 Å for Al", "note": "The lattice lengths are the unstrained crystal's, and the bare levels the strained film's.", "hse06_gap_eV": 3.5, "r2scan_rvv10_gap_without_spin_orbit_coupling_eV": 2.24, "spin_orbit_coupling_included": true, "bare_ionisation_energy_eV": 5.99, "bare_electron_affinity_eV": 2.49}, "fit": "5 cells of CuAlO₂(01-12) on 6 of InSe(0001), with [4-3-11] along [1-210], in 84.1 Å² and 232 atoms; the film is strained by +3.1% and −2.2% in the plane and +0.0% along its normal", "values": {"valence_offset_eV": -0.32, "conduction_offset_eV": 2.05, "work_of_separation_J_per_m2": 0.33, "shortest_distance_across_A": 3.0, "interface_dipole_eV": -0.02, "alignment": "straddling (type I), with the lower conduction edge in InSe and the higher valence edge in InSe"}, "standard_errors": {}, "definitions": {"valence_offset_eV": "The film's valence edge less the substrate's.", "conduction_offset_eV": "The film's conduction edge less the substrate's.", "work_of_separation_J_per_m2": "The energy to part the interface into two relaxed slabs, with the film still strained.", "shortest_distance_across_A": "The shortest distance between an atom of the substrate and one of the film.", "interface_dipole_eV": "How far joining raises the film's levels against the substrate's, from where a common vacuum level puts them."}, "search": ["the learned potential PET-MAD, with D3's dispersion, relaxed 32 placings, and has a work of separation of 0.33 J/m² for this one", "InSe ends, before relaxing and in one cell of its face, in Se, In at 1.3 Å", "CuAlO₂ ends, before relaxing and in one cell of its face, in O, CuAl at 0.5 Å, O at 1.0 Å, O at 2.4 Å"], "other_endings": [], "bonding": "shortest distance across 3.00 Å (O–Se, the film's atom first); contacts within 1.17 times their covalent radii and 0.7 Å of both atoms' shortest: none", "structure": {"cell_A": [[-8.044, 0.0, 0.0], [2.011, -10.449, 0.0], [0.0, 0.0, 56.0]], "symbols": "Se In In Se Se In In Se Se In In Se Se In In Se Se In In Se Se In In Se Se In In Se Se In In Se Se In In Se Se In In Se Se In In Se Se In In Se Se In In Se Se In In Se Se In In Se Se In In Se Se In In Se Se In In Se O Cu Al O O Cu Al O O Cu Al O O Cu Al O O Cu Al O O Cu Al O O Cu Al O O Cu Al O O Cu Al O O Cu Al O O Cu Al O O Cu Al O O Cu Al O O Cu Al O O Cu Al O O Cu Al O O Cu Al O O Cu Al O O Cu Al O O Cu Al O O Cu Al O O Cu Al O O Cu Al O O Cu Al O O Cu Al O O Cu Al O O Cu Al O O Cu Al O O Cu Al O O Cu Al O O Cu Al O O Cu Al O O Cu Al O O Cu Al O O Cu Al O O Cu Al O O Cu Al O O Cu Al O O Cu Al O O Cu Al O", "substrate_atoms": 72, "positions_from_the_learned_potential_A": [[-2.01, -3.48, 6.78], [-4.02, -4.64, 8.05], [-4.02, -4.64, 10.85], [-0.0, -6.97, 12.12], [-4.02, -4.64, 15.22], [-2.01, -5.81, 16.49], [-2.01, -5.81, 19.28], [-4.02, -4.64, 20.55], [-2.01, -5.81, 23.66], [-4.03, -6.96, 24.9], [-6.04, -3.51, 27.75], [-2.05, -5.82, 28.92], [-2.01, -10.44, 6.78], [-6.03, -1.15, 8.05], [-6.03, -1.16, 10.85], [-2.01, -3.48, 12.12], [-6.03, -1.16, 15.22], [-4.02, -2.32, 16.49], [-4.02, -2.32, 19.28], [-6.03, -1.16, 20.55], [-4.02, -2.32, 23.66], [-6.04, -3.49, 24.94], [-0.02, -0.02, 27.77], [-3.96, -2.32, 28.88], [-6.03, -3.48, 6.78], [0.0, -4.64, 8.05], [-0.0, -4.64, 10.85], [-4.02, -6.97, 12.12], [-0.0, -4.64, 15.22], [-6.03, -5.81, 16.49], [-6.03, -5.81, 19.28], [-0.0, -4.64, 20.55], [-6.03, -5.81, 23.66], [0.01, -6.97, 24.94], [-1.95, -3.5, 27.67], [-6.06, -5.83, 29.07], [-6.03, -10.44, 6.78], [-2.01, -1.15, 8.05], [-2.01, -1.16, 10.85], [-6.03, -3.48, 12.12], [-2.01, -1.16, 15.22], [0.0, -2.32, 16.49], [-0.0, -2.32, 19.28], [-2.01, -1.16, 20.55], [-0.0, -2.32, 23.66], [-2.0, -3.48, 24.91], [-2.01, -10.44, 27.66], [0.01, -2.35, 29.07], [0.0, -6.96, 6.78], [-2.01, -8.12, 8.05], [-2.01, -8.13, 10.85], [2.01, -10.45, 12.12], [-2.01, -8.13, 15.22], [0.0, -9.29, 16.49], [-0.0, -9.29, 19.28], [-2.01, -8.13, 20.55], [-0.0, -9.29, 23.66], [-2.01, -10.44, 24.9], [-4.07, -6.94, 27.68], [-0.05, -9.33, 29.02], [-4.02, -6.96, 6.78], [-6.03, -8.12, 8.05], [-6.03, -8.13, 10.85], [-2.01, -10.45, 12.12], [-6.03, -8.13, 15.22], [-4.02, -9.29, 16.49], [-4.02, -9.29, 19.28], [-6.03, -8.13, 20.55], [-4.02, -9.29, 23.66], [-0.0, -0.01, 24.94], [-0.01, -7.0, 27.74], [-4.01, -9.25, 28.95], [1.19, -6.54, 49.22], [-5.64, -5.25, 48.71], [-0.49, -6.15, 48.64], [-0.39, -8.1, 48.26], [-0.29, -5.97, 46.82], [-7.12, -4.67, 46.32], [-0.1, -7.82, 46.36], [-1.91, -7.55, 45.83], [0.24, -7.49, 44.51], [-6.6, -6.19, 43.99], [-1.57, -7.23, 43.99], [-5.39, -4.9, 43.46], [-1.23, -6.91, 42.16], [-0.02, -5.63, 41.63], [-5.05, -4.58, 41.63], [-6.86, -4.34, 41.1], [-0.69, -8.44, 39.8], [0.51, -7.16, 39.27], [-6.53, -4.02, 39.27], [-6.32, -5.87, 38.74], [-6.19, -3.7, 37.44], [-0.96, -6.6, 36.91], [-5.99, -5.55, 36.91], [0.25, -5.3, 36.39], [-5.65, -5.23, 35.08], [-0.42, -8.12, 34.56], [0.59, -4.97, 34.54], [0.78, -6.81, 34.07], [0.86, -4.69, 32.65], [-5.97, -3.36, 32.22], [1.0, -6.62, 32.24], [-0.7, -6.26, 31.7], [-0.82, -4.45, 49.22], [0.39, -3.16, 48.71], [-2.5, -4.06, 48.64], [-2.4, -6.01, 48.26], [-2.3, -3.88, 46.82], [-1.09, -2.58, 46.32], [-2.12, -5.73, 46.36], [-3.92, -5.46, 45.83], [-1.77, -5.4, 44.51], [-0.56, -4.1, 43.99], [-3.58, -5.14, 43.99], [-7.4, -2.81, 43.46], [-3.24, -4.82, 42.16], [-2.03, -3.54, 41.63], [-7.06, -2.49, 41.63], [-0.83, -2.25, 41.1], [-2.7, -6.35, 39.8], [-1.5, -5.07, 39.27], [-0.49, -1.93, 39.27], [-0.29, -3.78, 38.74], [-0.16, -1.61, 37.44], [-2.97, -4.51, 36.91], [0.05, -3.46, 36.91], [-1.77, -3.2, 36.39], [0.38, -3.14, 35.08], [-2.44, -6.03, 34.58], [-1.42, -2.88, 34.55], [-1.24, -4.73, 34.09], [-1.15, -2.61, 32.66], [0.08, -1.3, 32.17], [-1.05, -4.55, 32.26], [-2.73, -4.15, 31.68], [-4.85, -8.63, 49.22], [-3.63, -7.34, 48.71], [1.52, -8.24, 48.64], [1.62, -10.19, 48.26], [-6.32, -8.06, 46.82], [-5.11, -6.76, 46.32], [1.91, -9.91, 46.36], [0.1, -9.64, 45.83], [-5.79, -9.58, 44.51], [-4.58, -8.28, 43.99], [0.44, -9.32, 43.99], [-3.38, -6.99, 43.46], [0.78, -9.0, 42.16], [-6.06, -7.72, 41.63], [-3.04, -6.67, 41.63], [-4.85, -6.43, 41.1], [-0.69, -0.08, 39.8], [-5.52, -9.25, 39.27], [-4.51, -6.11, 39.27], [-4.31, -7.96, 38.74], [-4.18, -5.79, 37.44], [1.05, -8.69, 36.91], [-3.98, -7.64, 36.91], [-5.79, -7.38, 36.39], [-3.64, -7.32, 35.08], [1.58, -10.2, 34.57], [-5.44, -7.06, 34.54], [-5.26, -8.9, 34.09], [-5.14, -6.77, 32.65], [-3.93, -5.45, 32.18], [-5.05, -8.73, 32.26], [1.32, -8.33, 31.69], [-4.85, -0.27, 49.22], [-1.62, -9.43, 48.71], [-4.51, -10.33, 48.64], [-6.43, -1.83, 48.26], [-4.31, -10.15, 46.82], [-3.1, -8.85, 46.32], [-6.14, -1.55, 46.36], [0.1, -1.28, 45.83], [-5.79, -1.22, 44.51], [-2.57, -10.37, 43.99], [-7.6, -0.96, 43.99], [-1.37, -9.08, 43.46], [-7.26, -0.64, 42.16], [-4.05, -9.81, 41.63], [-1.03, -8.76, 41.63], [-2.84, -8.52, 41.1], [-6.73, -2.17, 39.8], [-5.52, -0.89, 39.27], [-2.5, -8.2, 39.27], [-2.3, -10.05, 38.74], [-2.17, -7.88, 37.44], [-6.99, -0.33, 36.91], [-1.97, -9.73, 36.91], [-3.78, -9.47, 36.39], [-1.62, -9.4, 35.08], [-6.46, -1.85, 34.58], [-3.43, -9.14, 34.55], [-5.26, -0.54, 34.11], [-3.14, -8.87, 32.65], [-1.91, -7.56, 32.19], [-5.07, -0.36, 32.29], [-4.74, -10.45, 31.73], [-2.83, -2.36, 49.22], [-1.62, -1.07, 48.71], [-4.51, -1.97, 48.64], [-4.41, -3.92, 48.26], [-4.31, -1.79, 46.82], [-3.1, -0.49, 46.32], [-4.13, -3.64, 46.36], [-5.93, -3.37, 45.83], [-3.78, -3.31, 44.51], [-2.57, -2.01, 43.99], [-5.59, -3.05, 43.99], [-1.37, -0.72, 43.46], [-5.25, -2.73, 42.16], [-4.05, -1.45, 41.63], [-1.03, -0.4, 41.63], [-2.84, -0.16, 41.1], [-4.72, -4.26, 39.8], [-3.51, -2.98, 39.27], [-0.49, -10.29, 39.27], [-2.3, -1.69, 38.74], [-0.16, -9.97, 37.44], [-4.98, -2.42, 36.91], [-1.97, -1.37, 36.91], [-3.77, -1.11, 36.39], [-1.63, -1.05, 35.08], [-4.46, -3.93, 34.58], [-3.43, -0.78, 34.55], [-3.25, -2.63, 34.09], [-3.15, -0.5, 32.64], [0.09, -9.63, 32.14], [-3.06, -2.46, 32.27], [-4.77, -2.07, 31.76]], "relaxed_positions_A": [[-2.01, -3.48, 6.78], [-4.02, -4.64, 8.05], [-4.02, -4.64, 10.85], [0.0, -6.97, 12.12], [-4.02, -4.64, 15.22], [-2.01, -5.81, 16.49], [-2.01, -5.81, 19.28], [-4.02, -4.64, 20.55], [-2.01, -5.81, 23.66], [-4.03, -6.96, 24.9], [-6.04, -3.5, 27.74], [-2.05, -5.81, 28.92], [-2.01, -10.44, 6.78], [-6.03, -1.15, 8.05], [-6.03, -1.16, 10.85], [-2.01, -3.48, 12.12], [-6.03, -1.16, 15.22], [-4.02, -2.32, 16.49], [-4.02, -2.32, 19.28], [-6.03, -1.16, 20.55], [-4.02, -2.32, 23.66], [-6.04, -3.49, 24.94], [-0.02, -0.01, 27.77], [-3.97, -2.32, 28.87], [-6.03, -3.48, 6.78], [0.0, -4.64, 8.05], [0.0, -4.64, 10.85], [-4.02, -6.97, 12.12], [0.0, -4.64, 15.22], [-6.03, -5.81, 16.49], [-6.03, -5.81, 19.28], [0.0, -4.64, 20.55], [-6.03, -5.81, 23.66], [0.01, -6.97, 24.94], [-1.96, -3.5, 27.67], [-6.05, -5.82, 29.04], [-6.03, -10.44, 6.78], [-2.01, -1.15, 8.05], [-2.01, -1.16, 10.85], [-6.03, -3.48, 12.12], [-2.01, -1.16, 15.22], [0.0, -2.32, 16.49], [0.0, -2.32, 19.28], [-2.01, -1.16, 20.55], [0.0, -2.32, 23.66], [-2.0, -3.48, 24.9], [-2.0, -10.43, 27.65], [0.0, -2.34, 29.06], [0.0, -6.96, 6.78], [-2.01, -8.12, 8.05], [-2.01, -8.13, 10.85], [2.01, -10.45, 12.12], [-2.01, -8.13, 15.22], [0.0, -9.29, 16.49], [0.0, -9.29, 19.28], [-2.01, -8.13, 20.55], [0.0, -9.29, 23.66], [-2.01, -10.44, 24.9], [-4.06, -6.94, 27.67], [-0.04, -9.32, 29.01], [-4.02, -6.96, 6.78], [-6.03, -8.12, 8.05], [-6.03, -8.13, 10.85], [-2.01, -10.45, 12.12], [-6.03, -8.13, 15.22], [-4.02, -9.29, 16.49], [-4.02, -9.29, 19.28], [-6.03, -8.13, 20.55], [-4.02, -9.29, 23.66], [-0.0, -0.0, 24.95], [-0.01, -6.99, 27.74], [-4.01, -9.25, 28.94], [1.18, -6.55, 49.23], [-5.65, -5.26, 48.71], [-0.5, -6.16, 48.64], [-0.4, -8.11, 48.26], [-0.3, -5.98, 46.82], [-7.13, -4.69, 46.32], [-0.11, -7.83, 46.36], [-1.92, -7.56, 45.83], [0.23, -7.5, 44.52], [-6.6, -6.2, 43.99], [-1.58, -7.24, 43.99], [-5.4, -4.91, 43.46], [-1.24, -6.92, 42.16], [-0.03, -5.64, 41.63], [-5.06, -4.59, 41.63], [-6.87, -4.35, 41.11], [-0.7, -8.45, 39.81], [0.51, -7.17, 39.27], [-6.53, -4.03, 39.28], [-6.33, -5.88, 38.75], [-6.2, -3.71, 37.45], [-0.97, -6.61, 36.92], [-6.0, -5.56, 36.92], [0.24, -5.31, 36.39], [-5.65, -5.24, 35.08], [-0.42, -8.12, 34.58], [0.58, -4.97, 34.55], [0.78, -6.82, 34.07], [0.87, -4.68, 32.65], [-5.96, -3.36, 32.23], [1.0, -6.62, 32.25], [-0.69, -6.25, 31.69], [-0.83, -4.46, 49.23], [0.38, -3.17, 48.71], [-2.51, -4.07, 48.64], [-2.41, -6.02, 48.26], [-2.31, -3.89, 46.82], [-1.1, -2.6, 46.32], [-2.12, -5.74, 46.36], [-3.93, -5.48, 45.83], [-1.78, -5.41, 44.52], [-0.57, -4.11, 43.99], [-3.59, -5.15, 43.99], [-7.41, -2.82, 43.46], [-3.25, -4.83, 42.16], [-2.04, -3.55, 41.63], [-7.07, -2.5, 41.63], [-0.84, -2.26, 41.11], [-2.71, -6.36, 39.81], [-1.51, -5.08, 39.27], [-0.5, -1.94, 39.28], [-0.3, -3.79, 38.75], [-0.16, -1.62, 37.45], [-2.98, -4.52, 36.92], [0.04, -3.47, 36.92], [-1.77, -3.21, 36.39], [0.38, -3.15, 35.08], [-2.44, -6.03, 34.59], [-1.42, -2.88, 34.55], [-1.25, -4.73, 34.08], [-1.14, -2.6, 32.66], [0.08, -1.28, 32.2], [-1.04, -4.55, 32.27], [-2.72, -4.15, 31.68], [-4.85, -8.64, 49.23], [-3.64, -7.35, 48.71], [1.51, -8.25, 48.64], [1.61, -10.2, 48.26], [-6.33, -8.07, 46.82], [-5.12, -6.78, 46.32], [1.9, -9.92, 46.36], [0.09, -9.65, 45.83], [-5.8, -9.59, 44.52], [-4.59, -8.29, 43.99], [0.43, -9.33, 43.99], [-3.39, -7.0, 43.46], [0.77, -9.01, 42.16], [-6.07, -7.73, 41.63], [-3.05, -6.68, 41.63], [-4.86, -6.44, 41.11], [-0.7, -0.09, 39.81], [-5.53, -9.26, 39.27], [-4.52, -6.12, 39.28], [-4.32, -7.97, 38.75], [-4.19, -5.8, 37.45], [1.04, -8.7, 36.92], [-3.99, -7.65, 36.92], [-5.8, -7.39, 36.39], [-3.64, -7.32, 35.08], [1.58, -10.2, 34.58], [-5.44, -7.06, 34.55], [-5.26, -8.9, 34.08], [-5.14, -6.77, 32.65], [-3.93, -5.44, 32.18], [-5.05, -8.72, 32.27], [1.33, -8.33, 31.68], [-4.85, -0.28, 49.23], [-1.63, -9.44, 48.71], [-4.52, -10.34, 48.64], [-6.43, -1.84, 48.26], [-4.32, -10.16, 46.82], [-3.11, -8.86, 46.32], [-6.15, -1.56, 46.36], [0.09, -1.3, 45.83], [-5.8, -1.23, 44.52], [-2.58, -10.38, 43.99], [-7.61, -0.97, 43.99], [-1.38, -9.09, 43.46], [-7.27, -0.65, 42.16], [-4.05, -9.82, 41.63], [-1.04, -8.77, 41.63], [-2.85, -8.53, 41.11], [-6.74, -2.18, 39.81], [-5.53, -0.9, 39.27], [-2.51, -8.21, 39.28], [-2.31, -10.06, 38.75], [-2.18, -7.89, 37.45], [-7.0, -0.34, 36.92], [-1.97, -9.74, 36.92], [-3.78, -9.48, 36.39], [-1.63, -9.41, 35.08], [-6.46, -1.84, 34.6], [-3.43, -9.14, 34.55], [-5.26, -0.54, 34.1], [-3.14, -8.87, 32.64], [-1.91, -7.55, 32.19], [-5.07, -0.36, 32.29], [-4.74, -10.44, 31.72], [-2.84, -2.37, 49.23], [-1.63, -1.08, 48.71], [-4.52, -1.98, 48.64], [-4.42, -3.93, 48.26], [-4.32, -1.8, 46.82], [-3.11, -0.51, 46.32], [-4.14, -3.65, 46.36], [-5.94, -3.39, 45.83], [-3.79, -3.32, 44.52], [-2.58, -2.02, 43.99], [-5.6, -3.06, 43.99], [-1.38, -0.73, 43.46], [-5.26, -2.74, 42.16], [-4.05, -1.46, 41.63], [-1.04, -0.41, 41.63], [-2.85, -0.17, 41.11], [-4.72, -4.27, 39.81], [-3.52, -2.99, 39.27], [-0.5, -10.3, 39.28], [-2.31, -1.7, 38.75], [-0.16, -9.98, 37.45], [-4.99, -2.43, 36.92], [-1.97, -1.38, 36.92], [-3.78, -1.12, 36.39], [-1.63, -1.05, 35.08], [-4.46, -3.93, 34.59], [-3.43, -0.78, 34.55], [-3.25, -2.63, 34.09], [-3.14, -0.5, 32.64], [0.1, -9.63, 32.18], [-3.05, -2.45, 32.28], [-4.76, -2.07, 31.75]], "largest_force_eV_per_A": 0.05}, "run_times": ["structure search with the learned potential PET-MAD and D3 (232 atoms): 639 s on 16 vCPUs (AMD EPYC).", "r²SCAN+rVV10 potentials and edges of a bulk crystal in our DFT code, 2 runs (4 atoms): 5 to 8 s each on 16 vCPUs (AMD EPYC, Intel Xeon).", "HSE06 band edges of a bulk crystal in our DFT code, 2 runs (4 atoms): 6 to 13 s each on 16 vCPUs (AMD EPYC).", "r²SCAN+rVV10 relaxation of a slab in our DFT code, 3 runs (72 to 232 atoms): 43 to 713 s each on 16 vCPUs (AMD EPYC, Intel Xeon).", "r²SCAN+rVV10 single point of a slab in our DFT code, 3 runs (72 to 232 atoms): 61 to 345 s each on 16 vCPUs (AMD EPYC, Intel Xeon)."]}